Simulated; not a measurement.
{"film": "amorphous In–Ga–Zn oxide (In:Ga:Zn = 1:2:1)", "defect": "an added N₂ molecule", "series": "N₂ molecules in amorphous In–Ga–Zn oxide (In:Ga:Zn = 1:2:1), from site to site", "method": "Plane-wave PAW DFT in our DFT code, at the one k-point (¼, ¼, ¼) and at the film's own fixed lattice. r²SCAN found the structures, with the middle of a smooth cutoff at 330 eV in the searches and then at 540 eV. HSE06, DD-PBE0 and HISS are single points at those structures, at 510 eV. DD-PBE0 has 1/ε∞ = 0.287 of exact exchange, by the film's calculated ε∞, and HISS is a double range-separated hybrid. An even number of electrons was relaxed without spin, and then tested for a lower magnetic state in r²SCAN, but not in the hybrids. \"HSE06, relaxed\" is no single point, but has each structure converged again in HSE06. At each charge DFT relaxed starting structures about the site. Where a first round of those gave a form of the wanted sort, with an even number of electrons, a learned potential proposed more. The lowest form of that sort was taken, which needn't be the lowest in the cell. Where hops were searched, it then settled, step by step, into any lower minimum that it reaches with its charge kept, either over less than 0.2 eV or, if that minimum is no hop away, by a way no higher than its lowest hop. The film wasn't annealed about it. Only whole, neutral N₂ was searched. The first starts lay within about 3.5 Å of the chosen O, and were followed wherever they relaxed to. No dispersion correction was added, which would lower a molecule's energy in the film. Its turning and rattling are treated as harmonic vibrations, which is crude in a wide void. A hop moves the defect by over 1.5 Å, or changes which anions are bonded to each other. It keeps its charge all the way, and in r²SCAN has a barrier back of at least 0.15 eV. Ways on which the charge leaves for a band weren't aimed at, and don't count. A hop may only cross the void that it's in, and leaving that can take several times as much, so the lowest doesn't show how mobile it is. It starts beside its cell's widest void, so the barriers to leaving that are probably higher than those between narrower places. A hop's barrier is r²SCAN's highest saddle over the start, with no zero-point energy or correction for images. Where it has several, those within 0.1 eV of that one were tested too, and some lower ones, as where its prefactor is large. Its rate adds the waiting time over any of them that lengthens the wait by a quarter or more in some method. An untested one may still be the slowest. A rate is along that one way, and counts no time in any minimum but the start. A hop's end may fall further. A single hop may be undone, so these aren't the activation energies of diffusion. Climbing-image nudged elastic bands (NEBs) ran towards the likeliest neighbouring minima. A saddle was sought at each hump, and any that converged was relaxed down both sides, until saddles, or NEBs with no hump, joined the two ends, or a few rounds had run. The lowest hops found are given, with each sort of end in turn. Rates are from harmonic transition-state theory with quantum modes and no thermal expansion, times Skodje and Truhlar's tunnelling factor for a parabolic barrier. A prefactor is one saddle's rate divided by exp(−barrier/kT), so it includes the zero-point energy, which the barrier leaves out. Every method's rate has r²SCAN's prefactor, in which any other mode within 15 cm⁻¹ of zero counts as 15. The modes are the whole cell's, at the lower cutoff. Structures and charges are r²SCAN's. A way that was still unjoined after a few rounds of NEBs was dropped, unless those put it under every joined hop, in which case more were run. In, Ga and Zn count as bonded to O, F or N within 2.65, 2.35 and 2.5 Å, and to Cl within 0.35 more. Two anions are bonded within 2.1 Å, or 2.3 with Cl. A metal's count of O leaves out an added O₂. Its bond to O is broken or made if it passes that length by 0.15 Å on both sides.", "film's_making": "The film is modelled by 8 cubic, periodic and stoichiometric cells of 171 atoms, with no surface and no hydrogen of their own. A learned potential cooled each from a melt, at 10 K/ps from 1,900 to 700 K, at no pressure. r²SCAN relaxed the cells to zero pressure, though a cube keeps a shear stress of about 1 GPa, and aged them: it put a vacancy (neutral, and +2) or a proton at each O, or a hydride beside each metal atom, relaxed, undid that and relaxed again, and kept any form that was over 0.04 eV lower with no O–O or metal–metal bond. A wider search can still find lower ones. A sputtered or ALD film isn't made so, and its structure may differ.", "known_errors": "At 14 sites of seven such defects in two compositions, r²SCAN's search was repeated with about twice the starts and paths. Two, of F and Cl in an O's place, found lower starts and hadn't ended. Of the others' 14 lowest barriers, eight stayed within 0.05 eV, and six fell, by 3 to 23%, so a lower hop is often missed. Converged again in cells four times as large, in r²SCAN at the lower cutoff, 13 barriers moved by 0.06 eV (root mean square; 4% of their mean), and one of them by about 20%. Another, which moves 26 atoms, didn't converge there. At the same structures, 94 r²SCAN barriers, none of them O₂'s, differed in VASP by 0.05 eV (root mean square; 4% of their mean), and the oxide ion's by 9%. Against the RPA at the same structures, 131 barriers of F, Cl, N₂ and the oxide ion differed by 8% in r²SCAN, 4% in HSE06, 5% in DD-PBE0 and 14% in HISS (root mean squares, over their mean of 1.3 eV). These defects' prefactors weren't tested, and nor was the harmonic approximation.", "lab_check": "We know of no measured barrier or rate that is surely this defect's, so these values are unchecked.", "cell": {"atoms": "In18 Ga36 Zn18 O99", "side_Å": 12.83, "film's_density_g/cm³": 5.66}, "site": "cell 3, site 139, an O that was chosen beside its cell's widest void", "charges": [{"charge": "0", "start": {"it_is": "an N₂ molecule", "bonds": ["N–N at 1.094 Å"], "its_anions": [{"atom": "N", "its_metals_(and_how_many_O_each_has)": "none", "Bader_charge_e": -0.05}, {"atom": "N", "its_metals_(and_how_many_O_each_has)": "none", "Bader_charge_e": -0.03}]}, "search": "12 relaxations at neighbouring places, 21 NEBs and 8 saddles, some of which may be the same", "hops": [{"hop": "N₂ moves to another place", "its_move_Å": 5.59, "saddles_on_the_way": 4, "at_the_highest": "a rearrangement on the way", "film's_change": {"furthest_move": "N by 5.67 Å", "move_over_0.5_Å": "2 N, 8 O, 2 Zn and 2 Ga", "bonds_broken": "3 In–O, 3 Ga–O and 5 Zn–O", "bonds_made": "4 In–O, 2 Ga–O and 4 Zn–O"}, "saddle": {"its_unstable_mode_moves_most": "Zn", "bonds": ["N–N at 1.095 Å"], "its_anions": [{"atom": "N", "its_metals_(and_how_many_O_each_has)": "Zn at 2.46 Å (3 O)", "Bader_charge_e": -0.03}, {"atom": "N", "its_metals_(and_how_many_O_each_has)": "In at 2.41 Å (5 O)", "Bader_charge_e": -0.08}], "moving_O's_metals": "Ga at 1.84 Å (4 O), In at 2.24 Å (6 O), In at 2.37 Å (6 O)", "atoms_within_3.5_Å_of_the_moving_O_xyz": "O 0.00 0.00 0.00; Ga 0.46 -0.74 -1.62; In -2.10 -0.77 -0.11; In 0.32 2.12 -1.01; Zn 1.77 -1.04 1.49; N -0.42 -2.15 1.50; O 1.72 0.59 -1.95; O -1.31 -0.77 -2.26; O -2.46 0.34 1.68; O 1.32 2.70 0.66; O 0.75 -2.45 -2.03; O -1.30 2.16 -2.24; Zn 3.32 0.45 -0.69; O -1.33 3.17 0.34; O 1.27 -0.37 3.20; O -1.89 -2.86 -0.49", "imaginary_wavenumber_cm⁻¹": 88}, "end": {"it_is": "an N₂ molecule", "bonds": ["N–N at 1.096 Å"], "its_anions": [{"atom": "N", "its_metals_(and_how_many_O_each_has)": "In at 2.58 Å (6 O)", "Bader_charge_e": -0.03}, {"atom": "N", "its_metals_(and_how_many_O_each_has)": "In at 2.48 Å (5 O)", "Bader_charge_e": -0.11}]}, "end_over_the_start_eV": {"r²SCAN": 2.57, "HSE06": 2.73, "DD-PBE0": 2.78, "HISS": 2.96}, "barrier_eV": {"r²SCAN": 3.09, "HSE06": 3.29, "DD-PBE0": 3.38, "HISS": 3.68, "HSE06, relaxed": 3.27}, "barrier's_range_across_methods": {"eV": 0.6, "percent_of_their_mean": 18}, "zero-point_change_eV": -0.09, "other_saddles_that_slow_it": [{"over_r²SCAN's_highest_eV": {"r²SCAN": -0.1, "HSE06": -0.11, "DD-PBE0": -0.12, "HISS": -0.11}, "imaginary_wavenumber_cm⁻¹": 74, "zero-point_change_eV": -0.1, "prefactor_THz": {"100 °C": 120.0, "250 °C": 72.0, "400 °C": 58.0}}], "rates": {"100 °C": {"prefactor_THz": 410.0, "log10_of_the_rate_per_second": {"r²SCAN": -27.1, "HSE06": -29.8, "DD-PBE0": -31.0, "HISS": -35.2, "HSE06, relaxed": -29.6}, "range_in_decades": 8.1}, "250 °C": {"prefactor_THz": 270.0, "log10_of_the_rate_per_second": {"r²SCAN": -15.4, "HSE06": -17.3, "DD-PBE0": -18.2, "HISS": -21.2, "HSE06, relaxed": -17.2}, "range_in_decades": 5.7}, "400 °C": {"prefactor_THz": 230.0, "log10_of_the_rate_per_second": {"r²SCAN": -9.0, "HSE06": -10.4, "DD-PBE0": -11.1, "HISS": -13.4, "HSE06, relaxed": -10.3}, "range_in_decades": 4.4}}, "notes": ["At the end, relaxing in HSE06 led to another structure, with a move of 0.8 Å, so that has no value.", "Its rates count the other saddle given too, while the barrier and the prefactor beside them are those of r²SCAN's highest alone. A height over it is from single points at both saddles, as the search left them, with spin tested only at a narrow gap. Relaxed HSE06 takes HSE06's.", "Much of the cell rearranges on the way, so its barrier and prefactor may depend strongly on the cell's size."]}]}], "note_on_the_runs": "A run of rough relaxations has up to four, with the time of all and the steps of the longest.", "run_times": ["rough r²SCAN relaxations of a search, in our DFT code, 3 runs (173 atoms): 592 to 785 s each on 4 vCPUs (AMD EPYC).", "rough r²SCAN bands, with their saddles and descents, in our DFT code, 21 runs (173 atoms): 689 to 5,829 s each on 4 vCPUs (AMD EPYC, Intel Xeon).", "r²SCAN saddle search and single point, in our DFT code (173 atoms): 367 s on 8 vCPUs (Intel Xeon).", "single points in HSE06, DD-PBE0, HISS, with the search for lower states, in our DFT code, 2 runs (173 atoms): 45 to 73 s each on one H100.", "HSE06 saddle search and single point, in our DFT code (173 atoms): 39 s on one H100.", "r²SCAN relaxation and single point, in our DFT code (173 atoms): 751 s on 8 vCPUs (Intel Xeon).", "HSE06 relaxation and single point, in our DFT code (173 atoms): 44 s on one H100.", "the whole cell's rough r²SCAN force constants, by finite differences, in our DFT code, 3 runs (173 atoms): 243 to 284 s each on one H100.", "single points in r²SCAN, HSE06, DD-PBE0, HISS, with the search for lower states, in our DFT code, 2 runs (173 atoms): 45 to 61 s each on one H100."]}